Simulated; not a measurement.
{"material": "P-3m1 SrMg₂N₂(10-11) on I-42d SiO₂(110)", "family": "junctions of semiconductors and insulators", "design": {"substrate": "SiO2 I-42d", "film": "SrMg2N2", "fit": 1}, "method": "One abrupt interface between two stoichiometric slabs in vacuum, at 0 K, with the film strained to the substrate. Indices are on the axes of each space group's standard setting. Each crystal was relaxed beforehand in r²SCAN+rVV10 in VASP. The learned potential PET-MAD ranked its faces and endings, and with D3 chose the arrangement, and but for magnetic metals and some other magnets set the film's thinning and inner displacements and each slab's far face, which DFT holds as they are. r²SCAN+rVV10 in our DFT code (PAW, 480 eV, dipole correction) relaxed up to 6 Å on each side of the interface, and the same atoms of each slab alone, for up to three pairs of endings. The values are those of the pair with the highest work of separation less the cost of its two cuts, which is the potential's less what the bare slabs gain in DFT. That pair's bare substrate is then looked up in a table, made once beforehand, of the slabs that this library's calculations relaxed for the same cut of that face. The lowest in the same cell and on the same k-mesh is taken, unless one on another mesh, or in a smaller cell that tiles this one, is clearly lower. Any with more paired anions is passed over. The table's slab is run as it stands, in this cell and on this k-mesh, and here it's 0.98 J/m² lower than the search's own. So the work of separation, the substrate's bare levels and the dipole are that slab's. The bare film is the search's own, and may not be its lowest. The field that carries the joined cell's band edges to the interface is still fitted with the search's own slab. Band edges are those of the unstrained bulk crystals in HSE06, plus any spin–orbit shift, lined up by the atoms' potentials in each slab's middle, and followed to the interface along any field there. The spin–orbit shifts of SrMg₂N₂ are from r²SCAN in VASP.", "check_against_measurements": {"summary": "The valence offsets were compared with published measurements on 103 pairs, whatever face was measured, and the conduction offsets on 40, many of them derived from measured gaps. They were 0.91 and 0.93 eV off (root mean square). Half of the valence offsets were within 0.38 eV, but 19 missed by over 1 eV, and the worst by 3.9 eV. Sorted afterwards, those with a face that is said to be made neutral by a partly filled plane, or with a warning of a field, did no better than predicting no change, and those with a gap of over 6 eV were about 1.2 eV off. The work and the dipole are unchecked. About a fifth of the library was added after this comparison: most of its magnets, ordered alloys and semimetals, every crystal of over 24 atoms, and those with Pr, Nd or a noble gas.", "properties": {"valence offset": {"bar": "missed, with a mean error in a change of 0.92 eV, against a bar of 0.35 and 1.76 for predicting no change", "least_change_taken_as_resolved": "0.95 eV"}, "conduction offset": {"bar": "missed, with a mean error in a change of 0.70 eV, against a bar of 0.35 and 1.42 for predicting no change", "least_change_taken_as_resolved": "0.95 eV"}}}, "known_limit": "Our DFT code often warns that a k-mesh, which is shifted off Γ, lacks the crystal's symmetry. For 107 bulk crystals with that warning, the HSE06 gaps were within 0.1 eV of VASP's. Its effect on the slabs is untested.", "warnings": ["Nothing tests how far the two crystals would react in time, or whether this interface could be grown. Other faces, endings or oxygen contents can give very different values."], "caution": "Some of these results are doubtful; see the notes after them.", "substrate": {"formula": "SiO2", "space_group": "I-42d", "lattice_lengths_A": [4.886, 4.886, 7.298], "face": "(110)", "cells_in_the_ending": 1, "outer_planes_before_relaxing": "O, Si at 0.5 Å, O at 1.0 Å, O at 1.7 Å", "on_the_relaxed_bare_face": "each element's outermost atom lies at a depth of 0.0 Å for O and 1.2 Å for Si", "hse06_gap_eV": 7.83, "r2scan_rvv10_gap_without_spin_orbit_coupling_eV": 6.53, "spin_orbit_coupling_included": false, "bare_ionisation_energy_eV": 9.65, "bare_electron_affinity_eV": 1.83}, "film": {"formula": "SrMg2N2", "space_group": "P-3m1", "lattice_lengths_A": [3.603, 3.603, 6.334], "face": "(10-11)", "cells_in_the_ending": 1, "outer_planes_before_relaxing": "Mg, SrN₂ at 0.8 Å, Mg at 1.7 Å, Mg at 2.8 Å", "on_the_relaxed_bare_face": "each element's outermost atom lies at a depth of 0.0 Å for Mg, 0.4 Å for Sr and 0.5 Å for N", "note": "The lattice lengths are the unstrained crystal's, and the bare levels the strained film's.", "hse06_gap_eV": 2.95, "r2scan_rvv10_gap_without_spin_orbit_coupling_eV": 2.42, "spin_orbit_coupling_included": true, "bare_ionisation_energy_eV": 3.57, "bare_electron_affinity_eV": 0.63}, "fit": "4 cells of SrMg₂N₂(10-11) on 4 of SiO₂(110), with [1-210] along [001], in 100.8 Å² and 272 atoms; the film is strained by +1.3% and −2.1% in the plane and +0.3% along its normal", "values": {"valence_offset_eV": 3.81, "conduction_offset_eV": -1.07, "work_of_separation_J_per_m2": 1.31, "shortest_distance_across_A": 1.67, "interface_dipole_eV": -2.27, "alignment": "straddling (type I), with the lower conduction edge in SrMg₂N₂ and the higher valence edge in SrMg₂N₂"}, "standard_errors": {}, "definitions": {"valence_offset_eV": "The film's valence edge less the substrate's.", "conduction_offset_eV": "The film's conduction edge less the substrate's.", "work_of_separation_J_per_m2": "The energy to part the interface into two relaxed slabs, with the film still strained.", "shortest_distance_across_A": "The shortest distance between an atom of the substrate and one of the film.", "interface_dipole_eV": "How far joining raises the film's levels against the substrate's, from where a common vacuum level puts them."}, "search": ["the learned potential PET-MAD, with D3's dispersion, relaxed 32 placings, and has a work of separation of 2.36 J/m² for this one, against its own bare slabs", "SiO₂ ends, before relaxing and in one cell of its face, in O, Si at 0.5 Å, O at 1.0 Å, O at 1.7 Å", "SrMg₂N₂ ends, before relaxing and in one cell of its face, in Mg, SrN₂ at 0.8 Å, Mg at 1.7 Å, Mg at 2.8 Å"], "other_endings": [], "bonding": "shortest distance across 1.67 Å (N–Si, the film's atom first); contacts within 1.17 times their covalent radii and 0.7 Å of both atoms' shortest: N–Si 4.0 per nm² at 1.67–1.74 Å, Mg–O 7.9 per nm² at 1.93–2.40 Å, Sr–O 5.9 per nm² at 2.27–2.99 Å", "structure": {"cell_A": [[-5.3, 5.017, 0.0], [-9.5, -10.035, 0.0], [0.0, 0.0, 50.4]], "symbols": "O Si O O Si O O Si O O Si O O Si O O Si O O Si O O Si O O Si O O Si O O Si O O Si O O Si O O Si O O Si O O Si O O Si O O Si O O Si O O Si O O Si O O Si O O Si O O Si O O Si O O Si O O Si O O Si O O Si O O Si O O Si O O Si O O Si O O Si O O Si O O Si O O Si O O Si O O Si O O Si O O Si O O Si O O Si O O Si O Mg N Sr N Mg Mg N Sr N Mg Mg N Sr N Mg Mg N Sr N Mg Mg N Sr N Mg Mg N Sr N Mg Mg N Sr N Mg Mg N Sr N Mg Mg N Sr N Mg Mg N Sr N Mg Mg N Sr N Mg Mg N Sr N Mg Mg N Sr N Mg Mg N Sr N Mg Mg N Sr N Mg Mg N Sr N Mg Mg N Sr N Mg Mg N Sr N Mg Mg N Sr N Mg Mg N Sr N Mg Mg N Sr N Mg Mg N Sr N Mg Mg N Sr N Mg Mg N Sr N Mg Mg N Sr N Mg Mg N Sr N Mg Mg N Sr N Mg Mg N Sr N Mg", "substrate_atoms": 132, "positions_from_the_learned_potential_A": [[-9.05, -2.94, 6.6], [-7.87, -2.54, 7.46], [-7.28, -1.07, 7.73], [-7.04, -3.53, 8.42], [-7.25, -5.05, 8.94], [-9.02, -0.28, 9.48], [-6.51, -0.28, 10.17], [-9.76, -5.02, 10.7], [-9.59, -3.49, 11.19], [-9.72, -0.98, 11.94], [-9.91, -2.51, 12.43], [-6.4, -2.78, 12.92], [-8.91, -2.78, 13.66], [-7.4, -2.51, 14.16], [-7.21, -0.98, 14.65], [-7.08, -3.49, 15.39], [-7.26, -5.02, 15.88], [-9.05, -0.27, 16.37], [-6.54, -0.27, 17.12], [-9.78, -5.02, 17.61], [-9.59, -3.49, 18.1], [-9.72, -0.98, 18.85], [-9.91, -2.51, 19.34], [-6.38, -2.51, 20.03], [-8.93, -2.75, 20.6], [-7.47, -2.57, 21.22], [-7.6, -1.31, 22.3], [-7.11, -3.8, 22.2], [-6.98, -5.3, 22.75], [-8.74, 0.63, 23.91], [-6.34, -0.11, 24.13], [-9.19, -4.69, 24.63], [-9.15, -3.14, 24.16], [-4.02, -2.94, 6.6], [-2.84, -2.54, 7.46], [-2.26, -1.07, 7.73], [-7.32, 1.49, 8.42], [-7.52, -0.03, 8.94], [-4.0, -0.28, 9.48], [-1.49, -0.28, 10.17], [-10.04, -0.0, 10.7], [-4.56, -3.49, 11.19], [-4.7, -0.98, 11.94], [-4.89, -2.51, 12.43], [-6.67, 2.24, 12.92], [-3.89, -2.78, 13.66], [-2.38, -2.51, 14.16], [-2.19, -0.98, 14.65], [-7.35, 1.53, 15.39], [-7.54, 0.0, 15.88], [-4.03, -0.27, 16.37], [-1.51, -0.27, 17.12], [-10.05, 0.0, 17.61], [-4.56, -3.49, 18.1], [-4.7, -0.98, 18.85], [-4.89, -2.51, 19.34], [-6.71, 2.44, 19.78], [-3.89, -2.94, 20.53], [-7.72, 2.45, 21.03], [-2.58, -1.18, 21.83], [-7.11, 1.29, 21.97], [-7.48, 0.17, 23.0], [-3.66, -0.1, 24.13], [-1.11, -0.37, 23.82], [-5.0, -4.16, 24.54], [-5.57, -2.75, 24.11], [-4.3, 2.08, 6.6], [-3.12, 2.48, 7.46], [-12.03, -6.09, 7.73], [-2.29, 1.49, 8.42], [-2.5, -0.03, 8.94], [-13.78, -5.29, 9.48], [-11.26, -5.3, 10.17], [-5.01, -0.0, 10.7], [-4.84, 1.53, 11.19], [-4.97, 4.03, 11.94], [-5.16, 2.51, 12.43], [-11.15, -7.8, 12.92], [-4.16, 2.24, 13.66], [-2.65, 2.51, 14.16], [-11.96, -6.0, 14.65], [-2.32, 1.53, 15.39], [-2.51, 0.0, 15.88], [-13.8, -5.29, 16.37], [-11.29, -5.29, 17.12], [-5.03, -0.0, 17.61], [-4.84, 1.53, 18.1], [-4.97, 4.03, 18.85], [-5.16, 2.51, 19.34], [-11.14, -7.93, 19.8], [-4.14, 2.3, 20.58], [-2.6, 2.4, 21.06], [-11.54, -6.2, 21.59], [-2.42, 1.38, 22.3], [-2.48, -0.07, 22.97], [-13.06, -5.8, 23.6], [-10.68, -5.22, 24.04], [-5.04, 0.78, 24.69], [-4.97, 2.18, 24.01], [-8.77, -7.96, 6.6], [-7.59, -7.56, 7.46], [-7.01, -6.09, 7.73], [-12.07, -3.53, 8.42], [-12.27, -5.05, 8.94], [-8.75, -5.29, 9.48], [-6.24, -5.3, 10.17], [-14.79, -5.02, 10.7], [-9.31, -8.51, 11.19], [-9.45, -6.0, 11.94], [-9.64, -7.53, 12.43], [-11.43, -2.78, 12.92], [-8.64, -7.8, 13.66], [-7.13, -7.53, 14.16], [-6.94, -6.0, 14.65], [-12.1, -3.49, 15.39], [-12.29, -5.02, 15.88], [-8.78, -5.29, 16.37], [-6.26, -5.29, 17.12], [-0.0, -0.0, 17.61], [-9.31, -8.51, 18.1], [-9.45, -6.0, 18.85], [-9.64, -7.53, 19.34], [-11.42, -2.91, 19.74], [-8.64, -7.88, 20.57], [-12.4, -2.74, 21.0], [-6.83, -6.25, 21.5], [-11.94, -3.73, 22.2], [-11.77, -5.19, 22.82], [-8.21, -5.63, 23.72], [-5.67, -5.46, 23.71], [-14.33, -5.0, 24.32], [-8.83, -8.5, 23.98], [-9.76, -0.94, 43.8], [-9.08, -2.88, 43.3], [-11.88, -3.18, 43.34], [-8.45, 0.45, 42.88], [-7.75, -1.47, 42.21], [-9.43, -3.24, 41.21], [-11.4, -2.67, 40.52], [-8.0, 0.92, 40.33], [-8.09, -1.83, 40.16], [-10.06, -1.26, 39.52], [-11.69, -2.98, 38.37], [-11.01, -4.91, 37.69], [-7.64, -1.35, 37.54], [-10.35, -1.56, 37.4], [-9.67, -3.49, 36.72], [-11.29, -5.21, 35.56], [-7.19, -0.88, 34.88], [-9.89, -1.08, 34.74], [-9.95, -3.79, 34.59], [-11.92, -3.22, 33.91], [-7.47, -1.17, 32.75], [-9.44, -0.6, 32.07], [-9.5, -3.31, 31.93], [-12.2, -3.52, 31.78], [-8.1, 0.82, 31.1], [-9.69, -0.95, 29.95], [-9.02, -2.89, 29.29], [-11.78, -2.98, 29.07], [-8.34, 0.46, 29.03], [-7.64, -1.46, 28.34], [-9.22, -3.09, 27.16], [-11.4, -2.56, 26.61], [-7.84, 0.78, 26.28], [-7.92, -1.72, 26.32], [-10.18, -1.76, 25.19], [-1.04, 0.32, 43.8], [-5.66, 3.4, 43.3], [-3.15, -1.92, 43.34], [-9.22, -8.33, 42.88], [-13.83, -5.23, 42.21], [-6.01, 3.03, 41.21], [-2.67, -1.41, 40.52], [-8.78, -7.86, 40.33], [-14.16, -5.59, 40.16], [-1.34, -0.0, 39.52], [-2.96, -1.72, 38.37], [-7.59, 1.36, 37.69], [-13.72, -5.12, 37.54], [-1.62, -0.3, 37.4], [-6.24, 2.78, 36.72], [-7.87, 1.06, 35.56], [-13.27, -4.64, 34.88], [-1.17, 0.18, 34.74], [-6.52, 2.48, 34.59], [-3.2, -1.96, 33.91], [-13.54, -4.94, 32.75], [-0.72, 0.65, 32.07], [-6.07, 2.96, 31.93], [-3.48, -2.26, 31.78], [-8.87, -7.96, 31.1], [-1.05, 0.39, 29.95], [-5.59, 3.42, 29.22], [-2.98, -1.82, 29.15], [-9.22, -8.24, 28.98], [-13.89, -5.12, 28.31], [-5.87, 3.04, 27.03], [-2.58, -1.42, 26.78], [-8.88, -7.59, 26.05], [-14.25, -5.48, 26.0], [-1.7, 0.02, 25.68], [-7.11, -3.45, 43.8], [-6.43, -5.38, 43.3], [-9.23, -5.69, 43.34], [-5.8, -2.06, 42.88], [-5.1, -3.98, 42.21], [-6.78, -5.75, 41.21], [-8.75, -5.18, 40.52], [-5.35, -1.59, 40.33], [-5.44, -4.33, 40.16], [-7.41, -3.76, 39.52], [-9.04, -5.49, 38.37], [-8.36, -7.42, 37.69], [-4.99, -3.86, 37.54], [-7.7, -4.07, 37.4], [-7.02, -6.0, 36.72], [-8.64, -7.72, 35.56], [-4.54, -3.39, 34.88], [-7.24, -3.59, 34.74], [-7.3, -6.3, 34.59], [-9.27, -5.73, 33.91], [-4.82, -3.68, 32.75], [-6.79, -3.11, 32.07], [-6.85, -5.82, 31.93], [-9.55, -6.02, 31.78], [-5.45, -1.69, 31.1], [-7.05, -3.44, 29.94], [-6.4, -5.33, 29.2], [-9.13, -5.55, 29.08], [-5.68, -2.05, 29.0], [-4.97, -4.0, 28.34], [-6.65, -5.57, 26.99], [-8.97, -5.03, 26.29], [-5.17, -1.74, 26.35], [-5.08, -4.45, 26.18], [-7.42, -2.28, 24.43], [-3.69, 2.82, 43.8], [-3.01, 0.89, 43.3], [-5.8, 0.59, 43.34], [-11.87, -5.82, 42.88], [-11.18, -7.74, 42.21], [-3.36, 0.52, 41.21], [-5.32, 1.1, 40.52], [-11.43, -5.35, 40.33], [-11.51, -8.1, 40.16], [-3.99, 2.51, 39.52], [-5.61, 0.79, 38.37], [-4.94, -1.15, 37.69], [-11.07, -7.62, 37.54], [-4.27, 2.21, 37.4], [-3.59, 0.27, 36.72], [-5.22, -1.45, 35.56], [-10.62, -7.15, 34.88], [-3.82, 2.68, 34.74], [-3.87, -0.03, 34.59], [-5.85, 0.54, 33.91], [-10.89, -7.44, 32.75], [-3.37, 3.16, 32.07], [-3.42, 0.45, 31.93], [-6.13, 0.25, 31.78], [-11.52, -5.45, 31.1], [-3.67, 2.89, 29.94], [-3.03, 0.95, 29.36], [-5.71, 0.68, 29.18], [-11.86, -5.7, 28.95], [-11.17, -7.65, 28.29], [-3.36, 0.66, 27.33], [-5.2, 0.89, 26.41], [-11.59, -5.05, 26.37], [-11.58, -8.04, 26.3], [-3.5, 2.78, 25.1]], "relaxed_positions_A": [[-9.05, -2.94, 6.6], [-7.87, -2.54, 7.46], [-7.28, -1.07, 7.73], [-7.04, -3.53, 8.42], [-7.25, -5.05, 8.94], [-9.02, -0.28, 9.48], [-6.51, -0.28, 10.17], [-9.76, -5.02, 10.7], [-9.59, -3.49, 11.19], [-9.72, -0.98, 11.94], [-9.91, -2.51, 12.43], [-6.4, -2.78, 12.92], [-8.91, -2.78, 13.66], [-7.4, -2.51, 14.16], [-7.21, -0.98, 14.65], [-7.08, -3.49, 15.39], [-7.26, -5.02, 15.88], [-9.05, -0.27, 16.37], [-6.54, -0.27, 17.12], [-9.78, -5.02, 17.61], [-9.59, -3.49, 18.1], [-9.72, -0.98, 18.85], [-9.91, -2.51, 19.34], [-6.39, -2.51, 20.01], [-8.93, -2.76, 20.59], [-7.46, -2.58, 21.22], [-7.59, -1.32, 22.29], [-7.09, -3.83, 22.15], [-6.97, -5.31, 22.75], [-8.74, 0.64, 23.88], [-6.33, -0.11, 24.12], [-9.17, -4.68, 24.62], [-9.12, -3.14, 24.13], [-4.02, -2.94, 6.6], [-2.84, -2.54, 7.46], [-2.26, -1.07, 7.73], [-7.32, 1.49, 8.42], [-7.52, -0.03, 8.94], [-4.0, -0.28, 9.48], [-1.49, -0.28, 10.17], [-10.04, -0.0, 10.7], [-4.56, -3.49, 11.19], [-4.7, -0.98, 11.94], [-4.89, -2.51, 12.43], [-6.67, 2.24, 12.92], [-3.89, -2.78, 13.66], [-2.38, -2.51, 14.16], [-2.19, -0.98, 14.65], [-7.35, 1.53, 15.39], [-7.54, 0.0, 15.88], [-4.03, -0.27, 16.37], [-1.51, -0.27, 17.12], [-10.05, 0.0, 17.61], [-4.56, -3.49, 18.1], [-4.7, -0.98, 18.85], [-4.89, -2.51, 19.34], [-6.71, 2.42, 19.76], [-3.89, -2.95, 20.52], [-7.7, 2.42, 21.02], [-2.55, -1.23, 21.83], [-7.1, 1.24, 21.92], [-7.48, 0.15, 23.0], [-3.66, -0.14, 24.1], [-1.1, -0.38, 23.82], [-5.0, -4.16, 24.53], [-5.57, -2.76, 24.09], [-4.3, 2.08, 6.6], [-3.12, 2.48, 7.46], [-12.03, -6.09, 7.73], [-2.29, 1.49, 8.42], [-2.5, -0.03, 8.94], [-13.78, -5.29, 9.48], [-11.26, -5.3, 10.17], [-5.01, -0.0, 10.7], [-4.84, 1.53, 11.19], [-4.97, 4.03, 11.94], [-5.16, 2.51, 12.43], [-11.15, -7.8, 12.92], [-4.16, 2.24, 13.66], [-2.65, 2.51, 14.16], [-11.96, -6.0, 14.65], [-2.32, 1.53, 15.39], [-2.51, 0.0, 15.88], [-13.8, -5.29, 16.37], [-11.29, -5.29, 17.12], [-5.03, 0.0, 17.61], [-4.84, 1.53, 18.1], [-4.97, 4.03, 18.85], [-5.16, 2.51, 19.34], [-11.15, -7.92, 19.78], [-4.14, 2.3, 20.57], [-2.59, 2.38, 21.06], [-11.53, -6.23, 21.61], [-2.4, 1.32, 22.25], [-2.47, -0.11, 22.98], [-13.06, -5.8, 23.61], [-10.67, -5.21, 24.03], [-5.02, 0.78, 24.66], [-4.92, 2.16, 23.93], [-8.77, -7.96, 6.6], [-7.59, -7.56, 7.46], [-7.01, -6.09, 7.73], [-12.07, -3.53, 8.42], [-12.27, -5.05, 8.94], [-8.75, -5.29, 9.48], [-6.24, -5.3, 10.17], [-14.79, -5.02, 10.7], [-9.31, -8.51, 11.19], [-9.45, -6.0, 11.94], [-9.64, -7.53, 12.43], [-11.43, -2.78, 12.92], [-8.64, -7.8, 13.66], [-7.13, -7.53, 14.16], [-6.94, -6.0, 14.65], [-12.1, -3.49, 15.39], [-12.29, -5.02, 15.88], [-8.78, -5.29, 16.37], [-6.26, -5.29, 17.12], [0.0, 0.0, 17.61], [-9.31, -8.51, 18.1], [-9.45, -6.0, 18.85], [-9.64, -7.53, 19.34], [-11.43, -2.91, 19.72], [-8.63, -7.89, 20.56], [-12.39, -2.75, 21.0], [-6.81, -6.27, 21.5], [-11.94, -3.77, 22.16], [-11.76, -5.21, 22.83], [-8.2, -5.63, 23.7], [-5.65, -5.47, 23.7], [-14.33, -5.0, 24.33], [-8.83, -8.5, 23.97], [-9.75, -0.94, 43.82], [-9.07, -2.87, 43.31], [-11.87, -3.17, 43.36], [-8.44, 0.45, 42.9], [-7.74, -1.47, 42.23], [-9.42, -3.24, 41.23], [-11.39, -2.66, 40.54], [-7.99, 0.92, 40.35], [-8.08, -1.82, 40.17], [-10.05, -1.25, 39.54], [-11.68, -2.97, 38.39], [-11.0, -4.91, 37.7], [-7.63, -1.35, 37.56], [-10.34, -1.55, 37.42], [-9.66, -3.49, 36.74], [-11.28, -5.21, 35.58], [-7.18, -0.87, 34.9], [-9.88, -1.07, 34.75], [-9.94, -3.79, 34.61], [-11.91, -3.22, 33.93], [-7.46, -1.17, 32.77], [-9.43, -0.6, 32.09], [-9.49, -3.31, 31.94], [-12.19, -3.51, 31.8], [-8.09, 0.82, 31.12], [-9.68, -0.94, 29.97], [-9.01, -2.89, 29.31], [-11.77, -2.97, 29.09], [-8.32, 0.48, 29.03], [-7.63, -1.44, 28.33], [-9.21, -3.1, 27.18], [-11.38, -2.57, 26.62], [-7.82, 0.8, 26.28], [-7.95, -1.7, 26.32], [-10.11, -1.74, 25.23], [-1.03, 0.32, 43.82], [-5.65, 3.4, 43.31], [-3.14, -1.92, 43.36], [-9.21, -8.33, 42.9], [-13.82, -5.23, 42.23], [-6.0, 3.03, 41.23], [-2.66, -1.41, 40.54], [-8.77, -7.86, 40.35], [-14.15, -5.58, 40.17], [-1.33, 0.0, 39.54], [-2.95, -1.72, 38.39], [-7.58, 1.36, 37.7], [-13.71, -5.11, 37.56], [-1.61, -0.3, 37.42], [-6.24, 2.78, 36.74], [-7.86, 1.07, 35.58], [-13.26, -4.64, 34.9], [-1.16, 0.18, 34.75], [-6.51, 2.48, 34.61], [-3.19, -1.96, 33.93], [-13.53, -4.93, 32.77], [-0.71, 0.66, 32.09], [-6.06, 2.96, 31.94], [-3.47, -2.26, 31.8], [-8.87, -7.96, 31.12], [-1.04, 0.39, 29.97], [-5.58, 3.42, 29.23], [-2.98, -1.82, 29.17], [-9.21, -8.23, 29.0], [-13.87, -5.11, 28.34], [-5.88, 3.07, 27.08], [-2.59, -1.4, 26.79], [-8.86, -7.58, 26.04], [-14.25, -5.49, 26.0], [-1.69, 0.03, 25.69], [-7.1, -3.44, 43.82], [-6.42, -5.38, 43.31], [-9.22, -5.68, 43.36], [-5.79, -2.06, 42.9], [-5.09, -3.98, 42.23], [-6.77, -5.75, 41.23], [-8.74, -5.17, 40.54], [-5.34, -1.59, 40.35], [-5.43, -4.33, 40.17], [-7.4, -3.76, 39.54], [-9.03, -5.48, 38.39], [-8.35, -7.42, 37.7], [-4.98, -3.86, 37.56], [-7.69, -4.06, 37.42], [-7.01, -6.0, 36.74], [-8.63, -7.72, 35.58], [-4.53, -3.38, 34.9], [-7.23, -3.58, 34.75], [-7.29, -6.3, 34.61], [-9.26, -5.72, 33.93], [-4.81, -3.68, 32.77], [-6.78, -3.11, 32.09], [-6.84, -5.82, 31.94], [-9.54, -6.02, 31.8], [-5.44, -1.69, 31.12], [-7.04, -3.43, 29.96], [-6.39, -5.32, 29.2], [-9.12, -5.56, 29.11], [-5.67, -2.03, 28.99], [-4.95, -3.99, 28.35], [-6.62, -5.58, 27.0], [-8.96, -5.02, 26.28], [-5.15, -1.72, 26.34], [-5.07, -4.44, 26.17], [-7.41, -2.29, 24.47], [-3.68, 2.83, 43.82], [-3.0, 0.89, 43.31], [-5.79, 0.59, 43.36], [-11.86, -5.82, 42.9], [-11.17, -7.74, 42.23], [-3.35, 0.52, 41.23], [-5.31, 1.1, 40.54], [-11.42, -5.35, 40.35], [-11.5, -8.09, 40.17], [-3.98, 2.51, 39.54], [-5.6, 0.79, 38.39], [-4.93, -1.15, 37.7], [-11.06, -7.62, 37.56], [-4.26, 2.21, 37.42], [-3.59, 0.27, 36.74], [-5.21, -1.44, 35.58], [-10.61, -7.14, 34.9], [-3.81, 2.69, 34.75], [-3.86, -0.02, 34.61], [-5.84, 0.55, 33.93], [-10.89, -7.44, 32.77], [-3.36, 3.17, 32.09], [-3.41, 0.45, 31.94], [-6.12, 0.25, 31.8], [-11.52, -5.45, 31.12], [-3.66, 2.9, 29.96], [-3.02, 0.96, 29.37], [-5.7, 0.69, 29.2], [-11.84, -5.7, 28.95], [-11.15, -7.65, 28.3], [-3.35, 0.67, 27.35], [-5.17, 0.93, 26.37], [-11.58, -5.06, 26.38], [-11.56, -8.04, 26.31], [-3.55, 2.78, 25.17]], "largest_force_eV_per_A": 0.056}, "notes_on_the_results": {"warnings": ["The joined cell has rearranged, moving an atom of O in SiO₂ by 1.6 Å and an atom of Mg in SrMg₂N₂ by 1.7 Å, and another search could end elsewhere.", "The crystals have begun to react or mix, and the values include that. These atoms have lost at least half of their shortest bonds to their own crystal, and are bonded to the other: 1 Mg of SrMg₂N₂ (from N to O).", "Alone, the slab of SiO₂ has rearranged, moving an atom of O by 2.7 Å. Its bare levels are that slab's, and the work is measured against it.", "The method joins the film to the table's slab again only where under 0.5 J/m² of work is left, so this joined cell is the search's own, and may not be the lowest. A lower one would have a higher work, and could have another line-up and dipole.", "The comparison with measurements had each search's own bare slabs and joined cell, so it doesn't test a work that is found this way."]}, "run_times": ["structure search with the learned potential PET-MAD and D3 (272 atoms): 1,186 s on 16 vCPUs (AMD EPYC).", "r²SCAN+rVV10 potentials and edges of a bulk crystal in our DFT code, 2 runs (5 to 6 atoms): 6 s each on 16 vCPUs (AMD EPYC).", "HSE06 band edges of a bulk crystal in our DFT code, 2 runs (5 to 6 atoms): 8 to 9 s each on 16 vCPUs (AMD EPYC, Intel Xeon).", "r²SCAN+rVV10 relaxation of a slab in our DFT code, 3 runs (132 to 272 atoms): 144 to 709 s each on 16 vCPUs (AMD EPYC, Intel Xeon).", "r²SCAN+rVV10 single point of a slab in our DFT code, 3 runs (132 to 272 atoms): 127 to 475 s each on 16 vCPUs (Intel Xeon).", "r²SCAN+rVV10 single point of the table's slab in our DFT code (132 atoms): 55 s on 16 vCPUs (AMD EPYC).", "HSE06 band edges of SiO₂, at listed points and over the zone, in our DFT code (6 atoms): 9 s on 16 vCPUs (AMD EPYC).", "HSE06 band edges of SrMg₂N₂, at listed points and over the zone, in our DFT code (5 atoms): 11 s on 16 vCPUs (AMD EPYC)."]}